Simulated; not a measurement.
{"material": "amorphous Ge₃₀Si₁₀S₄₈.₆Se₁₁.₄", "family": "chalcogenide glasses", "design": {"Ge": 30, "As": 0, "Sb": 0, "Si": 10, "Ga": 0, "chalcogens": {"S": 81, "Se": 19}}, "nominal_atomic_percent": {"Ge": 30, "Si": 10, "S": 48.6, "Se": 11.4}, "method": "One small cell of this glass, which a learned potential quenched from the melt. r²SCAN-D3 in the DFT code relaxed the atoms without spin, in a cell whose volume the potential had set, and HSE06 was run on the result. A gap lies between a cell's highest filled and lowest empty levels at Γ. The gap without tail states leaves about four orbitals per hundred atoms out of each band. The formation energy is from the elements' crystals, with no correction. The quench is many orders of magnitude faster than any real melt's, and the glass has no hydrogen or pores, so a deposited film may be denser or lighter. This composition may crystallise or unmix when it is really melted. In tests r²SCAN-D3 lowered the potential's resting cells by 20 to 75 meV/atom, so the potential's structures are approximate.", "check_against_measurements": "None of these values has been checked against measurements.", "atoms_in_the_cell": {"Ge": 24, "S": 39, "Se": 9, "Si": 8}, "shows_crystalline_order": false, "formation_energy_ev_per_atom": -0.344, "r2scan_gap_ev": 1.414, "r2scan_gap_without_tail_states_ev": 2.097, "hse06_gap_ev": 1.915, "hse06_gap_without_tail_states_ev": 2.644, "relaxation": {"converged": true, "steps": 20, "energy_change_ev": -1.848, "largest_force_left_ev_per_angstrom": 0.056}, "structure_from_the_learned_potential": {"cubic_cell_side_angstrom": 12.904, "positions_angstrom": {"Ge": [[2.185, 7.58, 7.421], [11.703, 2.912, 5.497], [5.76, 8.053, 1.321], [9.187, 11.377, 3.969], [9.836, 10.946, 10.466], [5.291, 5.146, 8.89], [9.05, 8.603, 2.118], [4.942, 4.748, 2.651], [10.395, 1.366, 1.506], [3.102, 7.756, 9.801], [2.644, 0.852, 0.499], [10.961, 4.826, 2.154], [11.63, 9.916, 12.652], [0.273, 3.062, 0.0], [5.614, 4.022, 6.024], [0.989, 11.516, 5.813], [2.311, 9.609, 11.388], [8.371, 3.224, 3.766], [10.858, 8.807, 5.105], [3.627, 8.889, 4.431], [3.204, 0.01, 9.948], [3.757, 10.53, 0.381], [7.968, 7.585, 9.358], [0.827, 8.001, 3.181]], "S": [[3.151, 12.244, 6.303], [0.925, 3.325, 9.241], [2.635, 5.813, 10.91], [5.61, 9.441, 12.497], [10.217, 12.753, 9.022], [5.255, 3.55, 10.458], [8.77, 2.753, 10.615], [12.682, 11.559, 1.118], [2.502, 3.05, 12.892], [2.76, 6.926, 4.078], [5.679, 2.762, 1.838], [7.247, 4.286, 7.835], [3.142, 3.839, 3.658], [11.025, 8.22, 1.257], [6.839, 0.792, 8.884], [12.418, 4.98, 12.026], [1.859, 10.164, 3.912], [3.857, 4.817, 7.205], [7.766, 7.136, 1.054], [12.408, 2.792, 2.125], [9.12, 3.426, 1.477], [11.306, 10.659, 3.983], [12.325, 1.329, 11.728], [10.266, 4.571, 4.419], [0.662, 4.335, 5.907], [7.774, 7.605, 7.041], [12.517, 7.397, 5.106], [10.777, 3.624, 7.543], [10.651, 9.511, 7.235], [8.421, 10.747, 1.948], [8.536, 12.375, 11.812], [5.413, 7.222, 9.71], [4.348, 8.921, 6.612], [12.666, 6.348, 8.785], [7.806, 11.015, 5.732], [4.317, 10.955, 9.264], [9.03, 7.866, 4.223], [1.151, 11.58, 10.705], [1.242, 9.804, 7.642]], "Se": [[9.671, 0.857, 3.907], [6.357, 5.621, 4.37], [4.285, 6.224, 0.942], [5.501, 1.733, 5.336], [4.472, 12.791, 12.185], [7.668, 10.115, 9.236], [3.066, 0.305, 2.814], [5.622, 9.395, 3.316], [0.581, 8.368, 12.352]], "Si": [[8.622, 0.681, 10.099], [6.986, 2.804, 9.473], [3.249, 10.555, 7.514], [12.687, 4.411, 7.799], [0.677, 12.69, 12.506], [0.741, 5.15, 10.276], [8.534, 9.57, 7.168], [4.333, 2.103, 3.38]]}}, "structure_relaxed_by_dft": {"cubic_cell_side_angstrom": 12.904, "positions_angstrom": {"Ge": [[2.15, 7.87, 7.321], [12.029, 2.59, 5.329], [5.962, 8.193, 1.358], [9.297, 11.34, 4.116], [10.027, 11.231, 10.241], [4.343, 5.42, 9.434], [9.283, 8.498, 2.288], [4.809, 4.958, 2.627], [10.348, 1.121, 1.443], [3.202, 8.526, 9.738], [2.605, 0.822, 0.566], [10.807, 4.545, 2.148], [11.425, 9.769, 12.802], [0.23, 2.914, 12.843], [5.495, 4.314, 6.13], [1.137, 11.735, 5.555], [2.274, 9.62, 11.798], [8.328, 2.962, 3.729], [10.962, 8.602, 5.24], [3.717, 8.962, 4.383], [3.282, 0.005, 10.064], [3.912, 10.599, 0.684], [7.698, 7.43, 9.303], [0.946, 7.903, 3.187]], "S": [[3.3, 12.489, 6.288], [1.252, 3.136, 9.239], [2.585, 5.971, 10.749], [5.779, 9.629, 12.618], [9.964, 12.877, 8.581], [5.185, 3.606, 10.35], [8.661, 2.95, 10.246], [12.785, 11.379, 1.157], [2.454, 2.943, 12.826], [2.912, 6.964, 4.294], [5.572, 2.939, 1.896], [7.281, 4.218, 7.479], [2.906, 4.085, 3.381], [11.284, 8.094, 1.547], [6.582, 0.883, 8.825], [12.457, 4.833, 11.973], [1.932, 10.195, 3.816], [3.773, 5.3, 7.278], [7.907, 7.149, 1.165], [12.394, 2.565, 2.019], [8.988, 3.125, 1.407], [11.376, 10.581, 4.321], [12.319, 1.191, 11.66], [10.282, 4.197, 4.391], [0.864, 4.1, 5.874], [7.413, 7.614, 7.015], [12.724, 7.342, 5.172], [11.112, 2.913, 7.47], [10.548, 9.062, 7.379], [8.584, 10.632, 2.102], [8.605, 12.58, 11.589], [5.279, 7.37, 10.085], [4.275, 9.047, 6.611], [12.564, 5.954, 8.719], [7.905, 11.066, 5.866], [4.318, 10.867, 9.282], [9.09, 7.764, 4.371], [1.336, 11.575, 10.793], [1.231, 10.215, 7.553]], "Se": [[9.825, 0.722, 3.988], [6.279, 5.714, 4.36], [4.387, 6.489, 0.9], [5.036, 2.084, 5.478], [4.48, 12.767, 12.323], [7.812, 9.986, 9.298], [3.1, 0.401, 2.881], [5.773, 9.479, 3.388], [0.356, 8.3, 11.916]], "Si": [[8.528, 0.827, 9.835], [6.85, 2.956, 9.155], [3.291, 10.787, 7.433], [12.848, 4.019, 7.732], [0.642, 12.607, 12.581], [0.768, 4.933, 10.197], [8.459, 9.444, 7.176], [4.134, 2.356, 3.365]]}}, "run_times": ["a learned potential's quench at 0.5 K/ps in LAMMPS, 4 melts to a run, 4 runs (399 to 401 atoms): 4,947 to 5,458 s each on 4 vCPUs (AMD EPYC, Intel Xeon).", "a learned potential's quench of 6 small cells in LAMMPS (80 atoms): 316 s on 4 vCPUs (AMD EPYC).", "r²SCAN-D3 relaxation, 6 runs (79 to 80 atoms): 81 to 216 s each on 16 vCPUs (AMD EPYC, Intel Xeon).", "r²SCAN-D3 single point, 6 runs (79 to 80 atoms): 7 to 24 s each on 16 vCPUs (AMD EPYC, Intel Xeon).", "HSE06 single point, 6 runs (79 to 80 atoms): 21 to 50 s each on 16 vCPUs (AMD EPYC, Intel Xeon)."]}